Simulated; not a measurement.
{"series": "Adsorption of the chlorosilanes on graphite(0001)", "what_changes": "the number of Cl", "about": "These values are gathered from the members' own records, and the series may have further members that aren't given here. A pair of members is compared in the methods that have both. The methods disagree on it if two put it in opposite orders, each by more than any stated margin, and it's otherwise too close to tell if one is within that margin. Signs are counted likewise. A percentage is null where the mean size is within the margin. Agreement between methods doesn't show that they're right.", "quantities": [{"quantity": "adsorption energy, in eV", "methods_and_checks": ["Plane-wave PAW DFT, with one adsorbate in a periodic slab's cell. A learned potential proposed the poses, r²SCAN+rVV10 relaxed the best, and the other functionals took its lowest structure, which they relaxed again on metals and left as it was elsewhere, so another form may be lower in them. Each value is for the lowest structure found in which the adsorbate stays whole, counted from the clean slab and the free adsorbate, and is negative for binding. A member that reacted in every start, or in effect in its lowest structure, is missing. Reactions weren't searched for and no barrier was calculated, so a member with no remark on a lower product may be only metastable too. Members can also differ in their cell, as each one's coverage shows, and unlike surfaces in their slab's thickness and in how fully they're ended."], "members": [{"member": "SiH4", "note": "0.8 per nm²; no bond to the surface; its class is unchecked against measurements", "r²SCAN+rVV10": -0.23, "rev-vdW-DF2": -0.23, "RPBE-D3": -0.22}, {"member": "SiH2Cl2", "note": "0.8 per nm²; no bond to the surface; its class is unchecked against measurements", "r²SCAN+rVV10": -0.37, "rev-vdW-DF2": -0.35, "RPBE-D3": -0.34}, {"member": "SiCl4", "note": "0.8 per nm²; no bond to the surface; its class is unchecked against measurements", "r²SCAN+rVV10": -0.43, "rev-vdW-DF2": -0.4, "RPBE-D3": -0.39}], "agreement": {"margin": 0.05, "all methods": {"on_each_member's_sign": {"agree": 3, "disagree": 0}, "on_each_pair's_order": {"agree": 2, "disagree": 0, "too_close_to_tell": 1}}, "rev-vdW-DF2 against r²SCAN+rVV10": {"on_each_member's_sign": {"agree": 3, "disagree": 0}, "on_each_pair's_order": {"agree": 2, "disagree": 0, "too_close_to_tell": 1}, "mean_difference": 0.0167, "mean_absolute_difference_as_percent_of_the_mean_size": 4.9, "mean_absolute_difference_in_changes_between_members_as_percent_of_their_mean_size": 15.0}, "RPBE-D3 against r²SCAN+rVV10": {"on_each_member's_sign": {"agree": 3, "disagree": 0}, "on_each_pair's_order": {"agree": 2, "disagree": 0, "too_close_to_tell": 1}, "mean_difference": 0.0267, "mean_absolute_difference_as_percent_of_the_mean_size": 7.8, "mean_absolute_difference_in_changes_between_members_as_percent_of_their_mean_size": 15.0}}}]}